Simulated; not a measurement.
{"material": "C2/m As₂Te₃(100) on P4mm PbTiO₃(100)", "family": "junctions of semiconductors and insulators", "design": {"substrate": "PbTiO3", "film": "As2Te3", "fit": 1}, "method": "One abrupt interface between two stoichiometric slabs in vacuum, at 0 K, with the film strained to the substrate. Indices are on the axes of each space group's standard setting. Each crystal was relaxed beforehand in r²SCAN+rVV10 in VASP. The learned potential PET-MAD ranked its faces and endings, and with D3 chose the arrangement, and but for magnetic metals and some other magnets set the film's thinning and inner displacements and each slab's far face, which DFT holds as they are. r²SCAN+rVV10 in our DFT code (PAW, 480 eV, dipole correction) relaxed up to 6 Å on each side of the interface, and the same atoms of each slab alone, for up to three pairs of endings. The values are those of the pair with the highest work of separation less the cost of its two cuts, which is the potential's less what the bare slabs gain in DFT. Band edges are those of the unstrained bulk crystals in HSE06, plus any spin–orbit shift from r²SCAN in VASP, lined up by the atoms' potentials in each slab's middle, and followed to the interface along any field there.", "check_against_measurements": {"summary": "The valence offsets were compared with published measurements on 103 pairs, whatever face was measured, and the conduction offsets on 40, many of them derived from measured gaps. They were 0.91 and 0.93 eV off (root mean square). Half of the valence offsets were within 0.38 eV, but 19 missed by over 1 eV, and the worst by 3.9 eV. Sorted afterwards, those with a face that is said to be made neutral by a partly filled plane, or with a warning of a field, did no better than predicting no change, and those with a gap of over 6 eV were about 1.2 eV off. The work and the dipole are unchecked. About a fifth of the library was added after this comparison: most of its magnets, ordered alloys and semimetals, every crystal of over 24 atoms, and those with Pr, Nd or a noble gas.", "properties": {"valence offset": {"bar": "missed, with a mean error in a change of 0.92 eV, against a bar of 0.35 and 1.76 for predicting no change", "least_change_taken_as_resolved": "0.95 eV"}, "conduction offset": {"bar": "missed, with a mean error in a change of 0.70 eV, against a bar of 0.35 and 1.42 for predicting no change", "least_change_taken_as_resolved": "0.95 eV"}}}, "known_limit": "Our DFT code often warns that a k-mesh, which is shifted off Γ, lacks the crystal's symmetry. For 107 bulk crystals with that warning, the HSE06 gaps were within 0.1 eV of VASP's. Its effect on the slabs is untested.", "warnings": ["Spin–orbit coupling may close or invert As₂Te₃'s gap, which these edges don't allow for, so they may be out by a few tenths of an eV.", "Nothing tests how far the two crystals would react in time, or whether this interface could be grown. Other faces, endings or oxygen contents can give very different values."], "substrate": {"formula": "PbTiO3", "space_group": "P4mm", "lattice_lengths_A": [3.895, 3.895, 4.133], "face": "(100)", "cells_in_the_ending": 1, "outer_planes_before_relaxing": "TiO₂, PbO at 1.9 Å", "on_the_relaxed_bare_face": "each element's outermost atom lies at a depth of 0.0 Å for O, 0.2 Å for Ti and 1.8 Å for Pb", "hse06_gap_eV": 2.86, "r2scan_rvv10_gap_without_spin_orbit_coupling_eV": 2.0, "spin_orbit_coupling_included": true, "bare_ionisation_energy_eV": 6.12, "bare_electron_affinity_eV": 3.27}, "film": {"formula": "As2Te3", "space_group": "C2/m", "lattice_lengths_A": [14.653, 4.022, 10.022], "face": "(100)", "cells_in_the_ending": 1, "outer_planes_before_relaxing": "Te, AsTe at 1.3 Å, AsTe at 2.6 Å", "on_the_relaxed_bare_face": "each element's outermost atom lies at a depth of 0.0 Å for Te and 1.2 Å for As", "note": "The lattice lengths are the unstrained crystal's, and the bare levels the strained film's.", "hse06_gap_eV": 0.67, "r2scan_rvv10_gap_without_spin_orbit_coupling_eV": 0.57, "spin_orbit_coupling_included": true, "bare_ionisation_energy_eV": 4.92, "bare_electron_affinity_eV": 4.25}, "fit": "2 cells of As₂Te₃(100) on 5 of PbTiO₃(100), with [010] along [001], in 80.5 Å² and 205 atoms; the film is strained by +2.8% and −2.8% in the plane and +0.3% along its normal", "values": {"valence_offset_eV": 0.86, "conduction_offset_eV": -1.34, "work_of_separation_J_per_m2": 0.29, "shortest_distance_across_A": 2.92, "interface_dipole_eV": -0.35, "alignment": "straddling (type I), with the lower conduction edge in As₂Te₃ and the higher valence edge in As₂Te₃"}, "standard_errors": {}, "definitions": {"valence_offset_eV": "The film's valence edge less the substrate's.", "conduction_offset_eV": "The film's conduction edge less the substrate's.", "work_of_separation_J_per_m2": "The energy to part the interface into two relaxed slabs, with the film still strained.", "shortest_distance_across_A": "The shortest distance between an atom of the substrate and one of the film.", "interface_dipole_eV": "How far joining raises the film's levels against the substrate's, from where a common vacuum level puts them."}, "search": ["the learned potential PET-MAD, with D3's dispersion, relaxed 32 placings of 2 pairs of endings, and has a work of separation of 0.31 J/m² for this one", "PbTiO₃ ends, before relaxing and in one cell of its face, in TiO₂, PbO at 1.9 Å", "As₂Te₃ ends, before relaxing and in one cell of its face, in Te, AsTe at 1.3 Å, AsTe at 2.6 Å"], "other_endings": ["in the same DFT with PbTiO₃ ending in PbO, TiO₂ at 1.9 Å, which ranks 0.05 J/m² behind: valence offset +0.50 eV, conduction offset −1.70 eV, dipole +0.29 eV and work of separation 0.24 J/m², with a bare ionisation energy of 5.13 eV for PbTiO₃ and Te–O nearest across (its joined cell's furthest atom, of Pb, moved 0.23 Å)"], "bonding": "shortest distance across 2.92 Å (Te–O, the film's atom first); contacts within 1.17 times their covalent radii and 0.7 Å of both atoms' shortest: Te–Ti 2.5 per nm² at 2.99–3.04 Å", "structure": {"cell_A": [[0.0, 4.133, 0.0], [-19.477, 0.0, 0.0], [0.0, 0.0, 61.44]], "symbols": "Pb O Ti O O Pb O Ti O O Pb O Ti O O Pb O Ti O O Pb O Ti O O Pb O Ti O O Pb O Ti O O Pb O Ti O O Pb O Ti O O Pb O Ti O O Pb O Ti O O Pb O Ti O O Pb O Ti O O Pb O Ti O O Pb O Ti O O Pb O Ti O O Pb O Ti O O Pb O Ti O O Pb O Ti O O Pb O Ti O O Pb O Ti O O Pb O Ti O O Pb O Ti O O Pb O Ti O O Pb O Ti O O Te As Te As Te Te As Te As Te Te As Te As Te Te As Te As Te Te As Te As Te Te As Te As Te Te As Te As Te Te As Te As Te Te As Te As Te Te As Te As Te Te As Te As Te Te As Te As Te Te As Te As Te Te As Te As Te Te As Te As Te Te As Te As Te", "substrate_atoms": 125, "positions_from_the_learned_potential_A": [[-15.57, 3.96, 6.53], [-13.64, 2.58, 6.52], [-13.63, 2.21, 8.37], [-13.64, 0.44, 8.38], [-15.58, 2.58, 8.4], [-15.57, 4.12, 10.4], [-13.64, 2.56, 10.37], [-13.63, 2.23, 12.31], [-13.63, 0.44, 12.31], [-15.58, 2.54, 12.31], [-15.58, 0.02, 14.25], [-13.63, 2.54, 14.25], [-13.63, 2.23, 16.2], [-13.63, 0.44, 16.2], [-15.58, 2.54, 16.2], [-15.58, 0.02, 18.15], [-13.63, 2.54, 18.15], [-13.64, 2.23, 20.06], [-13.63, 0.46, 20.09], [-15.57, 2.56, 20.09], [-15.59, 0.05, 22.16], [-13.62, 2.5, 22.05], [-13.65, 2.22, 23.87], [-13.65, 0.46, 23.97], [-15.58, 2.5, 24.04], [-11.68, 3.96, 6.53], [-9.74, 2.58, 6.52], [-9.73, 2.21, 8.37], [-9.74, 0.44, 8.38], [-11.69, 2.58, 8.4], [-11.68, 4.12, 10.4], [-9.74, 2.56, 10.37], [-9.74, 2.23, 12.31], [-9.74, 0.44, 12.31], [-11.69, 2.54, 12.31], [-11.69, 0.02, 14.25], [-9.74, 2.54, 14.25], [-9.74, 2.23, 16.2], [-9.74, 0.44, 16.2], [-11.69, 2.54, 16.2], [-11.69, 0.02, 18.15], [-9.74, 2.54, 18.15], [-9.71, 2.24, 20.1], [-9.76, 0.47, 20.1], [-11.7, 2.57, 20.09], [-11.68, 0.05, 22.08], [-9.81, 2.53, 22.06], [-9.84, 2.23, 23.93], [-9.73, 0.47, 23.95], [-11.7, 2.49, 24.11], [-7.78, 3.96, 6.53], [-5.85, 2.58, 6.52], [-5.84, 2.21, 8.37], [-5.85, 0.44, 8.38], [-7.79, 2.58, 8.4], [-7.78, 4.12, 10.4], [-5.85, 2.56, 10.37], [-5.84, 2.23, 12.31], [-5.84, 0.44, 12.31], [-7.79, 2.54, 12.31], [-7.79, 0.02, 14.25], [-5.84, 2.54, 14.25], [-5.84, 2.23, 16.2], [-5.84, 0.44, 16.2], [-7.79, 2.54, 16.2], [-7.79, 0.02, 18.15], [-5.84, 2.54, 18.15], [-5.86, 2.22, 20.06], [-5.82, 0.45, 20.07], [-7.79, 2.53, 20.09], [-7.81, 0.13, 22.32], [-5.71, 2.49, 22.02], [-5.79, 2.23, 23.83], [-5.83, 0.45, 23.94], [-7.73, 2.49, 23.86], [-3.89, 3.96, 6.53], [-1.95, 2.58, 6.52], [-1.94, 2.21, 8.37], [-1.95, 0.44, 8.38], [-3.9, 2.58, 8.4], [-3.89, 4.12, 10.4], [-1.95, 2.56, 10.37], [-1.95, 2.23, 12.31], [-1.95, 0.44, 12.31], [-3.9, 2.54, 12.31], [-3.9, 0.02, 14.25], [-1.95, 2.54, 14.25], [-1.95, 2.23, 16.2], [-1.95, 0.44, 16.2], [-3.9, 2.54, 16.2], [-3.9, 0.02, 18.15], [-1.95, 2.54, 18.15], [-1.94, 2.22, 20.06], [-1.96, 0.45, 20.08], [-3.89, 2.56, 20.04], [-3.9, 0.07, 22.05], [-2.03, 2.5, 22.03], [-2.01, 2.23, 23.84], [-1.94, 0.46, 23.95], [-3.88, 2.5, 24.13], [-19.47, 3.96, 6.53], [-17.53, 2.58, 6.52], [-17.53, 2.21, 8.37], [-17.54, 0.44, 8.38], [-0.0, 2.58, 8.4], [-19.47, 4.12, 10.4], [-17.53, 2.56, 10.37], [-17.53, 2.23, 12.31], [-17.53, 0.44, 12.31], [0.0, 2.54, 12.31], [0.0, 0.02, 14.25], [-17.53, 2.54, 14.25], [-17.53, 2.23, 16.2], [-17.53, 0.44, 16.2], [0.0, 2.54, 16.2], [0.0, 0.02, 18.15], [-17.53, 2.54, 18.15], [-17.55, 2.23, 20.08], [-17.52, 0.46, 20.09], [-0.0, 2.53, 20.09], [-0.01, 0.1, 22.26], [-17.5, 2.53, 22.05], [-17.52, 2.23, 23.89], [-17.55, 0.46, 23.93], [-0.03, 2.5, 23.93], [-0.48, 2.59, 54.92], [-18.62, 0.53, 53.71], [-3.77, 0.52, 53.56], [-2.17, 2.59, 52.44], [-16.51, 2.58, 52.12], [-0.35, 0.52, 51.38], [-4.98, 0.52, 51.07], [-3.38, 2.58, 49.96], [-17.77, 2.57, 49.81], [-16.42, 0.53, 48.6], [-1.06, 0.48, 47.58], [-19.19, 2.6, 46.37], [-4.34, 2.58, 46.21], [-2.74, 0.52, 45.11], [-17.13, 0.51, 44.82], [-0.94, 2.57, 44.04], [-5.59, 2.57, 43.75], [-3.99, 0.51, 42.65], [-18.35, 0.5, 42.48], [-17.0, 2.6, 41.28], [-1.63, 2.55, 40.25], [-0.29, 0.53, 39.04], [-4.92, 0.51, 38.88], [-3.32, 2.59, 37.78], [-17.7, 2.58, 37.49], [-1.52, 0.5, 36.71], [-15.9, 0.5, 36.42], [-4.56, 2.57, 35.32], [-18.92, 2.57, 35.15], [-17.57, 0.53, 33.95], [-2.21, 0.48, 32.93], [-0.88, 2.55, 31.7], [-5.54, 2.56, 31.49], [-3.91, 0.5, 30.36], [-18.29, 0.5, 30.17], [-2.12, 2.56, 29.36], [-16.38, 2.57, 29.21], [-5.17, 0.49, 27.93], [-19.41, 0.53, 27.78], [-17.93, 2.57, 26.8], [-10.22, 2.59, 54.92], [-8.89, 0.53, 53.71], [-13.51, 0.52, 53.56], [-11.91, 2.59, 52.44], [-6.77, 2.58, 52.12], [-10.09, 0.52, 51.38], [-14.72, 0.52, 51.07], [-13.12, 2.58, 49.96], [-8.04, 2.57, 49.81], [-6.68, 0.53, 48.6], [-10.8, 0.48, 47.58], [-9.45, 2.6, 46.37], [-14.08, 2.58, 46.21], [-12.48, 0.52, 45.11], [-7.39, 0.51, 44.82], [-10.68, 2.57, 44.04], [-15.32, 2.57, 43.75], [-13.73, 0.51, 42.65], [-8.61, 0.5, 42.48], [-7.26, 2.6, 41.28], [-11.37, 2.55, 40.25], [-10.03, 0.53, 39.04], [-14.65, 0.51, 38.88], [-13.05, 2.59, 37.78], [-7.96, 2.58, 37.49], [-11.26, 0.5, 36.71], [-6.16, 0.5, 36.42], [-14.3, 2.57, 35.32], [-9.19, 2.57, 35.15], [-7.83, 0.53, 33.95], [-11.95, 0.48, 32.93], [-10.58, 2.55, 31.74], [-15.22, 2.56, 31.7], [-13.66, 0.5, 30.54], [-8.6, 0.48, 30.17], [-11.92, 2.55, 29.47], [-6.76, 2.55, 29.11], [-14.85, 0.51, 28.02], [-9.98, 0.51, 27.92], [-8.71, 2.56, 26.67]], "relaxed_positions_A": [[-15.57, 3.96, 6.53], [-13.64, 2.58, 6.52], [-13.63, 2.21, 8.37], [-13.64, 0.44, 8.38], [-15.58, 2.58, 8.4], [-15.57, 4.12, 10.4], [-13.64, 2.56, 10.37], [-13.63, 2.23, 12.31], [-13.63, 0.44, 12.31], [-15.58, 2.54, 12.31], [-15.58, 0.02, 14.25], [-13.63, 2.54, 14.25], [-13.63, 2.23, 16.2], [-13.63, 0.44, 16.2], [-15.58, 2.54, 16.2], [-15.58, 0.02, 18.15], [-13.63, 2.54, 18.15], [-13.64, 2.23, 20.06], [-13.63, 0.46, 20.1], [-15.57, 2.55, 20.1], [-15.59, 0.07, 22.17], [-13.62, 2.51, 22.06], [-13.65, 2.23, 23.87], [-13.65, 0.48, 23.96], [-15.59, 2.52, 24.04], [-11.68, 3.96, 6.53], [-9.74, 2.58, 6.52], [-9.73, 2.21, 8.37], [-9.74, 0.44, 8.38], [-11.69, 2.58, 8.4], [-11.68, 4.12, 10.4], [-9.74, 2.56, 10.37], [-9.74, 2.23, 12.31], [-9.74, 0.44, 12.31], [-11.69, 2.54, 12.31], [-11.69, 0.02, 14.25], [-9.74, 2.54, 14.25], [-9.74, 2.23, 16.2], [-9.74, 0.44, 16.2], [-11.69, 2.54, 16.2], [-11.69, 0.02, 18.15], [-9.74, 2.54, 18.15], [-9.72, 2.23, 20.08], [-9.76, 0.47, 20.1], [-11.7, 2.56, 20.1], [-11.7, 0.06, 22.08], [-9.8, 2.53, 22.07], [-9.84, 2.24, 23.9], [-9.72, 0.48, 23.97], [-11.7, 2.51, 24.1], [-7.78, 3.96, 6.53], [-5.85, 2.58, 6.52], [-5.84, 2.21, 8.37], [-5.85, 0.44, 8.38], [-7.79, 2.58, 8.4], [-7.78, 4.12, 10.4], [-5.85, 2.56, 10.37], [-5.84, 2.23, 12.31], [-5.84, 0.44, 12.31], [-7.79, 2.54, 12.31], [-7.79, 0.02, 14.25], [-5.84, 2.54, 14.25], [-5.84, 2.23, 16.2], [-5.84, 0.44, 16.2], [-7.79, 2.54, 16.2], [-7.79, 0.02, 18.15], [-5.84, 2.54, 18.15], [-5.85, 2.22, 20.06], [-5.83, 0.45, 20.08], [-7.79, 2.53, 20.1], [-7.81, 0.12, 22.3], [-5.74, 2.5, 22.03], [-5.8, 2.24, 23.84], [-5.83, 0.46, 23.94], [-7.73, 2.5, 23.9], [-3.89, 3.96, 6.53], [-1.95, 2.58, 6.52], [-1.94, 2.21, 8.37], [-1.95, 0.44, 8.38], [-3.9, 2.58, 8.4], [-3.89, 4.12, 10.4], [-1.95, 2.56, 10.37], [-1.95, 2.23, 12.31], [-1.95, 0.44, 12.31], [-3.9, 2.54, 12.31], [-3.9, 0.02, 14.25], [-1.95, 2.54, 14.25], [-1.95, 2.23, 16.2], [-1.95, 0.44, 16.2], [-3.9, 2.54, 16.2], [-3.9, 0.02, 18.15], [-1.95, 2.54, 18.15], [-1.95, 2.22, 20.05], [-1.96, 0.45, 20.09], [-3.89, 2.55, 20.06], [-3.9, 0.08, 22.1], [-2.01, 2.51, 22.04], [-1.99, 2.24, 23.85], [-1.94, 0.47, 23.94], [-3.88, 2.52, 24.1], [-19.47, 3.96, 6.53], [-17.53, 2.58, 6.52], [-17.53, 2.21, 8.37], [-17.54, 0.44, 8.38], [-0.0, 2.58, 8.4], [-19.47, 4.12, 10.4], [-17.53, 2.56, 10.37], [-17.53, 2.23, 12.31], [-17.53, 0.44, 12.31], [0.0, 2.54, 12.31], [0.0, 0.02, 14.25], [-17.53, 2.54, 14.25], [-17.53, 2.23, 16.2], [-17.53, 0.44, 16.2], [0.0, 2.54, 16.2], [0.0, 0.02, 18.15], [-17.53, 2.54, 18.15], [-17.55, 2.23, 20.07], [-17.52, 0.46, 20.09], [-0.0, 2.53, 20.09], [-0.03, 0.09, 22.23], [-17.51, 2.53, 22.04], [-17.53, 2.24, 23.86], [-17.55, 0.47, 23.95], [-0.03, 2.51, 23.96], [-0.48, 2.6, 54.94], [-18.62, 0.54, 53.73], [-3.77, 0.53, 53.58], [-2.16, 2.6, 52.46], [-16.5, 2.59, 52.13], [-0.35, 0.53, 51.4], [-4.98, 0.53, 51.09], [-3.37, 2.59, 49.98], [-17.77, 2.58, 49.82], [-16.42, 0.54, 48.62], [-1.05, 0.49, 47.6], [-19.19, 2.61, 46.39], [-4.34, 2.59, 46.22], [-2.74, 0.53, 45.13], [-17.12, 0.52, 44.84], [-0.94, 2.58, 44.06], [-5.58, 2.58, 43.77], [-3.98, 0.52, 42.67], [-18.34, 0.51, 42.5], [-16.99, 2.61, 41.3], [-1.63, 2.56, 40.27], [-0.29, 0.54, 39.06], [-4.91, 0.52, 38.9], [-3.31, 2.6, 37.8], [-17.7, 2.59, 37.51], [-1.51, 0.51, 36.73], [-15.89, 0.51, 36.44], [-4.56, 2.58, 35.34], [-18.92, 2.58, 35.17], [-17.57, 0.54, 33.97], [-2.2, 0.49, 32.95], [-0.86, 2.56, 31.71], [-5.53, 2.57, 31.53], [-3.89, 0.5, 30.42], [-18.28, 0.51, 30.19], [-2.12, 2.57, 29.39], [-16.41, 2.57, 29.23], [-5.16, 0.5, 27.99], [-19.39, 0.53, 27.8], [-17.91, 2.59, 26.81], [-10.22, 2.6, 54.94], [-8.88, 0.54, 53.73], [-13.51, 0.53, 53.58], [-11.9, 2.6, 52.46], [-6.76, 2.59, 52.13], [-10.09, 0.53, 51.4], [-14.72, 0.53, 51.09], [-13.11, 2.59, 49.98], [-8.03, 2.58, 49.82], [-6.68, 0.54, 48.62], [-10.79, 0.49, 47.6], [-9.45, 2.61, 46.39], [-14.07, 2.59, 46.22], [-12.47, 0.53, 45.13], [-7.38, 0.52, 44.84], [-10.68, 2.58, 44.06], [-15.32, 2.58, 43.77], [-13.72, 0.52, 42.67], [-8.61, 0.51, 42.5], [-7.25, 2.61, 41.3], [-11.37, 2.56, 40.27], [-10.02, 0.54, 39.06], [-14.65, 0.52, 38.9], [-13.05, 2.6, 37.8], [-7.96, 2.59, 37.51], [-11.25, 0.51, 36.73], [-6.16, 0.51, 36.44], [-14.3, 2.58, 35.34], [-9.18, 2.58, 35.17], [-7.83, 0.54, 33.97], [-11.94, 0.49, 32.95], [-10.58, 2.56, 31.73], [-15.22, 2.57, 31.73], [-13.64, 0.5, 30.58], [-8.59, 0.5, 30.19], [-11.94, 2.57, 29.47], [-6.76, 2.56, 29.13], [-14.87, 0.51, 28.06], [-9.93, 0.51, 27.93], [-8.65, 2.57, 26.68]], "largest_force_eV_per_A": 0.052}, "run_times": ["structure search with the learned potential PET-MAD and D3 (205 atoms): 583 s on 16 vCPUs (AMD EPYC).", "r²SCAN+rVV10 potentials and edges of a bulk crystal in our DFT code, 2 runs (5 to 10 atoms): 4 to 6 s each on 16 vCPUs (AMD EPYC).", "HSE06 band edges of a bulk crystal in our DFT code, 2 runs (5 to 10 atoms): 10 to 19 s each on 16 vCPUs (AMD EPYC).", "r²SCAN+rVV10 relaxation of a slab in our DFT code, 5 runs (80 to 205 atoms): 73 to 3,046 s each on 16 vCPUs (AMD EPYC, Intel Xeon).", "r²SCAN+rVV10 single point of a slab in our DFT code, 2 runs (205 atoms): 699 to 748 s each on 60 vCPUs (Intel Xeon).", "r²SCAN+rVV10 single point of a slab in our DFT code, 3 runs (80 to 125 atoms): 59 to 124 s each on 16 vCPUs (AMD EPYC)."]}